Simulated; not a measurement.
{"material": "amorphous Ge₃₁Si₁₁Sb₁₀S₄₈", "family": "chalcogenide glasses", "design": {"Ge": 31, "As": 0, "Sb": 10, "Si": 11, "Ga": 0, "chalcogens": {"S": 100}}, "nominal_atomic_percent": {"Ge": 31, "Si": 11, "Sb": 10, "S": 48.0}, "method": "One small cell of this glass, which a learned potential quenched from the melt. r²SCAN-D3 in the DFT code relaxed the atoms without spin, in a cell whose volume the potential had set, and HSE06 was run on the result. A gap lies between a cell's highest filled and lowest empty levels at Γ. The gap without tail states leaves about four orbitals per hundred atoms out of each band. The formation energy is from the elements' crystals, with no correction. The quench is many orders of magnitude faster than any real melt's, and the glass has no hydrogen or pores, so a deposited film may be denser or lighter. This composition may crystallise or unmix when it is really melted. In tests r²SCAN-D3 lowered the potential's resting cells by 20 to 75 meV/atom, so the potential's structures are approximate.", "check_against_measurements": "None of these values has been checked against measurements.", "atoms_in_the_cell": {"Ge": 25, "S": 39, "Sb": 8, "Si": 9}, "shows_crystalline_order": false, "formation_energy_ev_per_atom": -0.263, "r2scan_gap_ev": 0.571, "r2scan_gap_without_tail_states_ev": 1.833, "hse06_gap_ev": 0.87, "hse06_gap_without_tail_states_ev": 2.25, "relaxation": {"converged": true, "steps": 33, "energy_change_ev": -2.87, "largest_force_left_ev_per_angstrom": 0.042}, "structure_from_the_learned_potential": {"cubic_cell_side_angstrom": 12.938, "positions_angstrom": {"Ge": [[1.302, 10.774, 6.289], [9.353, 7.435, 10.868], [0.036, 11.007, 0.978], [11.434, 4.189, 11.34], [11.679, 9.318, 4.347], [9.6, 4.516, 7.987], [11.003, 9.892, 1.952], [12.558, 12.924, 10.778], [3.141, 1.612, 7.783], [9.089, 4.936, 2.339], [8.622, 10.69, 1.474], [1.721, 12.084, 9.601], [0.247, 7.826, 5.942], [6.08, 2.205, 8.065], [7.436, 10.073, 5.917], [4.153, 5.801, 6.181], [2.914, 5.951, 11.355], [12.517, 0.398, 0.268], [7.599, 4.462, 11.468], [10.151, 0.215, 4.021], [7.998, 3.13, 9.443], [11.05, 10.761, 8.051], [1.102, 2.219, 1.039], [7.402, 11.18, 3.638], [9.554, 4.062, 12.912]], "S": [[9.576, 8.85, 5.316], [7.344, 9.24, 0.201], [9.247, 1.43, 10.245], [1.266, 2.526, 3.324], [7.009, 0.1, 7.453], [10.707, 5.764, 9.8], [10.762, 2.216, 2.943], [5.654, 4.044, 12.586], [3.264, 1.481, 0.983], [0.111, 9.372, 7.885], [1.54, 6.419, 9.543], [4.325, 5.495, 2.4], [6.311, 8.258, 4.924], [3.626, 0.443, 10.046], [7.552, 6.534, 1.488], [4.459, 11.182, 12.549], [12.247, 11.35, 5.134], [1.711, 3.003, 9.032], [7.665, 0.557, 3.898], [4.52, 4.927, 8.338], [7.813, 12.385, 0.1], [9.685, 8.839, 8.714], [6.489, 11.024, 10.044], [3.765, 7.944, 7.185], [11.558, 6.366, 6.691], [7.234, 6.52, 10.644], [4.486, 11.074, 6.063], [7.254, 3.484, 2.63], [8.248, 6.192, 7.136], [5.339, 11.178, 2.686], [7.027, 3.093, 6.117], [2.977, 8.532, 3.929], [10.056, 1.212, 6.17], [1.243, 12.868, 7.514], [4.426, 1.217, 4.392], [11.102, 11.24, 10.405], [2.216, 12.047, 3.369], [3.034, 10.17, 9.506], [1.884, 5.14, 6.303]], "Sb": [[11.264, 7.61, 0.55], [0.009, 9.282, 11.815], [10.103, 1.536, 0.72], [4.648, 7.944, 2.164], [0.889, 4.512, 12.581], [2.453, 8.033, 0.098], [11.505, 2.127, 9.551], [0.695, 6.447, 1.738]], "Si": [[4.171, 12.051, 4.19], [2.386, 4.889, 8.344], [6.546, 10.942, 12.184], [4.437, 11.407, 10.455], [6.182, 4.912, 1.529], [4.375, 8.955, 5.477], [9.833, 7.55, 7.018], [2.807, 1.153, 3.006], [7.977, 1.224, 5.978]]}}, "structure_relaxed_by_dft": {"cubic_cell_side_angstrom": 12.938, "positions_angstrom": {"Ge": [[0.781, 10.899, 6.089], [9.831, 7.474, 10.368], [12.378, 11.217, 0.448], [11.423, 4.084, 11.309], [11.414, 9.331, 4.372], [9.603, 4.27, 8.213], [10.849, 9.999, 1.921], [12.567, 0.152, 10.917], [3.471, 2.139, 7.922], [8.946, 5.128, 2.7], [8.497, 10.825, 1.423], [1.547, 12.324, 9.525], [0.396, 7.657, 5.703], [6.231, 1.681, 8.065], [7.582, 9.668, 5.741], [4.088, 5.58, 6.204], [3.028, 5.614, 11.554], [12.636, 0.772, 0.329], [7.916, 4.592, 11.451], [10.773, 0.846, 4.042], [7.95, 2.874, 9.565], [11.263, 10.385, 8.09], [1.311, 2.381, 1.156], [7.522, 11.19, 3.685], [9.803, 4.395, 0.131]], "S": [[9.317, 8.234, 4.677], [7.375, 9.422, 0.016], [9.275, 1.206, 10.264], [1.238, 2.51, 3.431], [7.485, 12.779, 7.325], [11.102, 5.599, 9.486], [10.843, 2.835, 2.88], [5.849, 4.343, 12.316], [3.479, 1.743, 1.17], [0.28, 9.119, 7.667], [1.793, 6.533, 9.76], [4.343, 5.534, 2.254], [6.138, 8.123, 4.656], [3.35, 0.649, 10.269], [7.51, 6.668, 1.488], [4.331, 11.273, 12.719], [11.092, 11.105, 5.824], [1.472, 3.038, 9.309], [8.206, 0.486, 3.864], [4.326, 4.432, 8.43], [7.671, 12.637, 0.261], [9.614, 8.564, 8.092], [6.255, 11.391, 10.129], [3.871, 7.76, 7.234], [11.629, 6.121, 6.131], [7.724, 6.593, 10.446], [4.185, 10.856, 6.1], [7.261, 3.517, 2.51], [8.426, 5.644, 6.854], [5.438, 11.27, 2.804], [6.878, 2.861, 6.169], [2.952, 8.454, 3.807], [10.24, 1.811, 6.172], [0.985, 12.82, 7.44], [4.357, 1.091, 4.641], [11.049, 11.502, 11.464], [2.213, 12.051, 3.22], [2.748, 10.41, 9.679], [1.747, 5.083, 6.478]], "Sb": [[11.265, 7.738, 0.453], [0.352, 9.189, 11.869], [10.164, 1.74, 0.788], [4.78, 7.988, 2.154], [0.764, 4.602, 12.697], [2.359, 7.728, 0.321], [11.427, 2.076, 9.461], [0.407, 6.393, 1.97]], "Si": [[4.077, 11.933, 4.261], [2.177, 4.869, 8.539], [6.437, 11.193, 12.269], [4.203, 11.636, 10.636], [6.236, 4.989, 1.397], [4.264, 8.767, 5.464], [9.864, 7.149, 6.492], [2.856, 1.183, 3.132], [8.203, 1.231, 5.923]]}}, "run_times": ["a learned potential's quench at 0.5 K/ps in LAMMPS, 4 melts to a run, 4 runs (400 atoms): 6,923 to 10,221 s each on 4 vCPUs (AMD EPYC).", "a learned potential's quench of 6 small cells in LAMMPS (81 atoms): 407 s on 4 vCPUs (AMD EPYC).", "r²SCAN-D3 relaxation, 6 runs (80 to 81 atoms): 52 to 307 s each on 16 vCPUs (AMD EPYC, Intel Xeon).", "r²SCAN-D3 single point, 6 runs (80 to 81 atoms): 10 to 23 s each on 16 vCPUs (Intel Xeon).", "HSE06 single point, 6 runs (80 to 81 atoms): 16 to 53 s each on 16 vCPUs (AMD EPYC, Intel Xeon)."]}